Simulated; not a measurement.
{"material": "Pm-3m CoAl(110) on P6₃/m AcBr₃(10-11)", "family": "metals on semiconductors and insulators", "design": {"substrate": "AcBr3", "film": "CoAl", "fit": 1}, "method": "One abrupt interface between two stoichiometric slabs in vacuum, at 0 K, with the film strained to the substrate. Indices are on the axes of each space group's standard setting. Each crystal was relaxed beforehand in r²SCAN+rVV10 in VASP. The learned potential PET-MAD ranked its faces and endings, and with D3 chose the arrangement, and but for magnetic metals and some other magnets set the film's thinning and inner displacements and each slab's far face, which DFT holds as they are. r²SCAN+rVV10 in our DFT code (PAW, 480 eV, dipole correction) relaxed up to 6 Å on each side of the interface, and the same atoms of each slab alone, for up to three pairs of endings. The values are those of the pair with the highest work of separation less the cost of its two cuts, which is the potential's less what the bare slabs gain in DFT. Band edges are those of the unstrained bulk crystals in HSE06, plus any spin–orbit shift from r²SCAN in VASP, lined up by the atoms' potentials in each slab's middle, and followed to the interface along any field there.", "check_against_measurements": {"summary": "The barriers were compared with published measurements on 249 pairs, whatever face was measured and with a pair's two barriers related by its measured gap, and were 0.45 eV off for electrons and 0.53 for holes (root mean square), with the largest misses on wide gaps. Their differences between two substrates under one metal beat predicting none, though for electrons only narrowly without the gaps of over 5 eV, but those between two metals on one substrate didn't: they were 0.44 eV off against 0.38, though 70% of those measured at 0.2 eV or more had the right sign. The works were compared with those of 62 pairs, mostly from liquid drops on ceramics or glass and then raised by 28% (the median by which the solid metals' calculated surface energies exceed their liquids' measured surface tensions), and were 0.76 J/m² too high on average, most of all on nitrides, SiC and diamond, and their differences were worse than predicting none (1.04 against 0.54 J/m²). The dipole is unchecked. Where two metals' barriers were calculated to differ by 0.65 eV or more, the measured difference was typically a third of that, so a ranking of metals is the calculation's, and may not hold in real contacts. The 25 electron barriers that were calculated at 0.6 eV or less, with 1.5 eV or more for holes, were 0.5 eV too low on average. About a fifth of the library was added after this comparison: most of its magnets, ordered alloys and semimetals, every crystal of over 24 atoms, and those with Pr, Nd or a noble gas. Eleven electron barriers with those metals, seven of them Cr's, were then 0.77 eV off, or 0.43 without Cr on BN, which was 2.2 eV too low. Three more were stopped unfinished.", "properties": {"electron barrier": {"bar": "missed, with an error in a change of substrate of 0.63 eV, against a bar of 0.40 and 1.31 for predicting no change", "least_change_taken_as_resolved": "0.65 eV"}, "hole barrier": {"bar": "missed, with an error in a change of substrate of 0.80 eV, against a bar of 0.40 and 1.71 for predicting no change", "least_change_taken_as_resolved": "0.8 eV"}}, "failed": {"a barrier's change between two metals on one substrate": "an error of 0.44 eV, against a bar of 0.40 and 0.38 for predicting no change", "work of separation": "an error in a change of 1.04 J/m², against a bar of 0.45 and 0.54 for predicting no change"}}, "known_limit": "Against measurements of liquid metals on crystals with a gap, this method's works of separation did worse than predicting no change. They are those of ideal, clean faces, and can be many times the measured ones, above all on diamond, SiC and nitrides.", "warnings": ["Nothing tests how far the two crystals would react in time, or whether this interface could be grown. Other faces, endings or oxygen contents can give very different values."], "substrate": {"formula": "AcBr3", "space_group": "P6_3/m", "lattice_lengths_A": [8.083, 8.083, 4.706], "face": "(10-11)", "cells_in_the_ending": 1, "outer_planes_before_relaxing": "Br, Br at 0.5 Å, AcBr at 1.4 Å, AcBr at 2.2 Å", "on_the_relaxed_bare_face": "each element's outermost atom lies at a depth of 0.0 Å for Br and 1.5 Å for Ac", "hse06_gap_eV": 4.93, "r2scan_rvv10_gap_without_spin_orbit_coupling_eV": 4.54, "spin_orbit_coupling_included": true, "bare_ionisation_energy_eV": 7.72, "bare_electron_affinity_eV": 2.79}, "film": {"formula": "CoAl", "space_group": "Pm-3m", "lattice_lengths_A": [2.817, 2.817, 2.817], "face": "(110)", "cells_in_the_ending": 1, "outer_planes_before_relaxing": "CoAl, CoAl at 2.0 Å", "on_the_relaxed_bare_face": "each element's outermost atom lies at a depth of 0.0 Å for Al and 0.2 Å for Co", "note": "The lattice lengths are the unstrained crystal's, and the bare levels the strained film's.", "bare_work_function_eV": 4.99}, "fit": "6 cells of CoAl(110) on 1 of AcBr₃(10-11), with [1-10] along [1-210], in 68.2 Å² and 112 atoms; the film is strained by +1.5% and −0.2% in the plane and +0.0% along its normal", "values": {"electron_barrier_eV": 2.1, "hole_barrier_eV": 2.83, "work_of_separation_J_per_m2": 0.53, "shortest_distance_across_A": 2.41, "interface_dipole_eV": 0.1}, "standard_errors": {}, "definitions": {"electron_barrier_eV": "The substrate's conduction edge less the Fermi level.", "hole_barrier_eV": "The Fermi level less the substrate's valence edge.", "work_of_separation_J_per_m2": "The energy to part the interface into two relaxed slabs, with the film still strained.", "shortest_distance_across_A": "The shortest distance between an atom of the substrate and one of the film.", "interface_dipole_eV": "How far joining raises the film's levels against the substrate's, from where a common vacuum level puts them."}, "search": ["the learned potential PET-MAD, with D3's dispersion, relaxed 32 placings, and has a work of separation of 0.82 J/m² for this one", "AcBr₃ ends, before relaxing and in one cell of its face, in Br, Br at 0.5 Å, AcBr at 1.4 Å, AcBr at 2.2 Å", "CoAl ends, before relaxing and in one cell of its face, in CoAl, CoAl at 2.0 Å"], "other_endings": [], "bonding": "shortest distance across 2.41 Å (Co–Br, the film's atom first); contacts within 1.17 times their covalent radii and 0.7 Å of both atoms' shortest: Co–Br 5.9 per nm² at 2.41–2.52 Å, Al–Br 2.9 per nm² at 2.53–2.77 Å, Co–Ac 2.9 per nm² at 3.27–3.88 Å, Al–Ac 2.9 per nm² at 3.30–3.91 Å", "structure": {"cell_A": [[8.083, 0.0, 0.0], [4.042, 8.435, 0.0], [0.0, 0.0, 44.8]], "symbols": "Br Br Br Ac Ac Br Br Br Br Br Br Ac Ac Br Br Br Br Br Br Ac Ac Br Br Br Br Br Br Ac Ac Br Br Br Br Br Br Ac Ac Br Br Br Co Al Co Al Co Al Co Al Co Al Co Al Co Al Co Al Co Al Co Al Co Al Co Al Co Al Co Al Co Al Co Al Co Al Co Al Co Al Co Al Co Al Co Al Co Al Co Al Co Al Co Al Co Al Co Al Co Al Co Al Co Al Co Al Co Al Co Al Co Al Co Al", "substrate_atoms": 40, "positions_from_the_learned_potential_A": [[10.27, 6.24, 7.16], [8.56, 2.44, 7.27], [7.01, 7.64, 8.05], [4.07, 8.09, 8.77], [8.14, 4.9, 9.23], [4.89, 5.02, 9.42], [6.7, 2.04, 10.28], [9.96, 6.97, 10.81], [2.12, 3.14, 10.92], [5.45, 8.04, 11.55], [7.28, 5.04, 12.32], [4.04, 5.28, 12.47], [8.08, 2.03, 13.12], [4.89, 2.32, 13.31], [10.83, 7.72, 14.11], [9.97, 4.19, 14.57], [2.15, 0.51, 14.93], [5.34, 5.41, 15.39], [7.23, 2.37, 16.19], [4.04, 2.66, 16.38], [4.04, 7.84, 17.03], [8.93, 8.13, 17.22], [2.74, 5.09, 18.01], [1.89, 1.56, 18.47], [6.19, 6.32, 18.84], [5.34, 2.78, 19.3], [11.27, 8.18, 20.09], [4.04, 0.03, 20.28], [4.01, 5.22, 20.91], [8.9, 5.59, 21.25], [2.55, 2.47, 21.81], [6.0, 7.34, 22.35], [6.06, 3.7, 22.7], [5.44, 0.33, 23.28], [3.1, 5.65, 23.9], [8.27, 6.29, 24.62], [3.82, 2.57, 24.64], [8.71, 3.27, 25.14], [1.71, 0.14, 25.37], [5.56, 5.03, 25.76], [7.01, 6.25, 37.48], [4.99, 7.66, 37.64], [4.99, 6.25, 35.55], [7.01, 7.66, 35.59], [7.02, 6.25, 33.6], [4.99, 7.66, 33.61], [4.99, 6.26, 31.63], [7.01, 7.66, 31.63], [7.01, 6.26, 29.69], [4.98, 7.66, 29.63], [4.91, 6.19, 27.76], [7.02, 7.67, 27.67], [11.06, 6.25, 37.48], [9.03, 7.66, 37.64], [9.04, 6.25, 35.55], [11.06, 7.66, 35.59], [11.06, 6.25, 33.6], [9.04, 7.66, 33.61], [9.04, 6.26, 31.62], [11.06, 7.66, 31.62], [11.05, 6.26, 29.66], [9.04, 7.67, 29.63], [8.98, 6.28, 27.69], [10.99, 7.65, 27.53], [7.01, 0.63, 37.48], [4.99, 2.04, 37.64], [4.99, 0.63, 35.55], [7.01, 2.04, 35.59], [7.02, 0.63, 33.6], [4.99, 2.04, 33.61], [5.0, 0.63, 31.62], [7.02, 2.03, 31.61], [7.03, 0.63, 29.63], [5.0, 2.04, 29.61], [4.96, 0.64, 27.67], [6.95, 1.99, 27.58], [2.97, 0.63, 37.48], [9.03, 2.04, 37.64], [0.95, 0.63, 35.55], [2.97, 2.04, 35.59], [2.97, 0.63, 33.6], [9.04, 2.04, 33.61], [0.95, 0.63, 31.62], [2.97, 2.04, 31.62], [2.96, 0.62, 29.68], [9.02, 2.03, 29.59], [0.91, 0.56, 27.65], [2.97, 2.02, 27.75], [7.01, 3.44, 37.48], [4.99, 4.85, 37.64], [4.99, 3.44, 35.55], [7.01, 4.85, 35.59], [7.02, 3.44, 33.6], [4.99, 4.85, 33.61], [4.99, 3.44, 31.62], [7.02, 4.84, 31.62], [7.02, 3.43, 29.64], [4.98, 4.84, 29.66], [4.94, 3.5, 27.66], [7.09, 4.87, 27.76], [2.97, 3.44, 37.48], [9.03, 4.85, 37.64], [9.04, 3.44, 35.55], [2.97, 4.85, 35.59], [2.97, 3.44, 33.6], [9.04, 4.85, 33.61], [9.03, 3.44, 31.61], [2.97, 4.85, 31.62], [2.96, 3.45, 29.66], [9.04, 4.85, 29.62], [9.02, 3.42, 27.57], [2.87, 4.89, 27.63]], "relaxed_positions_A": [[10.27, 6.24, 7.16], [8.56, 2.44, 7.27], [7.01, 7.64, 8.05], [4.07, 8.09, 8.77], [8.14, 4.9, 9.23], [4.89, 5.02, 9.42], [6.7, 2.04, 10.28], [9.96, 6.97, 10.81], [2.12, 3.14, 10.92], [5.45, 8.04, 11.55], [7.28, 5.04, 12.32], [4.04, 5.28, 12.47], [8.08, 2.03, 13.12], [4.89, 2.32, 13.31], [10.83, 7.72, 14.11], [9.97, 4.19, 14.57], [2.15, 0.51, 14.93], [5.34, 5.41, 15.39], [7.23, 2.37, 16.19], [4.04, 2.66, 16.38], [4.04, 7.84, 17.03], [8.93, 8.13, 17.22], [2.74, 5.09, 18.01], [1.89, 1.56, 18.47], [6.19, 6.32, 18.84], [5.34, 2.78, 19.3], [11.27, 8.18, 20.09], [4.04, 0.03, 20.28], [4.02, 5.23, 20.89], [8.93, 5.6, 21.21], [2.56, 2.48, 21.81], [6.0, 7.33, 22.32], [6.05, 3.74, 22.75], [5.36, 0.33, 23.31], [3.09, 5.68, 23.9], [8.21, 6.2, 24.55], [3.76, 2.62, 24.65], [8.75, 3.23, 25.14], [1.77, 0.11, 25.37], [5.54, 5.01, 25.82], [7.03, 6.26, 37.56], [5.01, 7.66, 37.71], [5.01, 6.26, 35.63], [7.03, 7.66, 35.67], [7.03, 6.26, 33.67], [5.01, 7.66, 33.68], [5.01, 6.26, 31.69], [7.03, 7.67, 31.7], [7.02, 6.27, 29.75], [5.0, 7.66, 29.68], [4.93, 6.2, 27.82], [7.03, 7.67, 27.7], [11.07, 6.26, 37.56], [9.05, 7.66, 37.71], [9.05, 6.26, 35.63], [11.07, 7.66, 35.67], [11.07, 6.26, 33.67], [9.05, 7.66, 33.68], [9.05, 6.26, 31.68], [11.07, 7.67, 31.69], [11.07, 6.27, 29.72], [9.06, 7.68, 29.69], [9.0, 6.34, 27.72], [11.02, 7.65, 27.58], [7.03, 0.63, 37.56], [5.01, 2.04, 37.71], [5.01, 0.63, 35.63], [7.03, 2.04, 35.67], [7.03, 0.64, 33.67], [5.01, 2.04, 33.68], [5.01, 0.64, 31.68], [7.03, 2.04, 31.68], [7.04, 0.63, 29.7], [5.01, 2.03, 29.66], [4.98, 0.62, 27.74], [6.97, 1.99, 27.66], [2.99, 0.63, 37.56], [9.05, 2.04, 37.71], [0.97, 0.63, 35.63], [2.99, 2.04, 35.67], [2.99, 0.64, 33.67], [9.05, 2.04, 33.68], [0.97, 0.64, 31.68], [2.98, 2.04, 31.68], [2.98, 0.62, 29.73], [9.04, 2.04, 29.64], [0.93, 0.58, 27.7], [3.0, 2.03, 27.8], [7.03, 3.45, 37.56], [5.01, 4.85, 37.71], [5.01, 3.45, 35.63], [7.03, 4.85, 35.67], [7.03, 3.45, 33.67], [5.01, 4.85, 33.68], [5.0, 3.44, 31.68], [7.03, 4.85, 31.69], [7.03, 3.44, 29.69], [5.0, 4.85, 29.71], [4.94, 3.5, 27.72], [7.12, 4.89, 27.8], [2.99, 3.45, 37.56], [9.05, 4.85, 37.71], [9.05, 3.45, 35.63], [2.99, 4.85, 35.67], [2.99, 3.45, 33.67], [9.05, 4.85, 33.68], [9.05, 3.45, 31.67], [2.98, 4.86, 31.69], [2.97, 3.46, 29.71], [9.05, 4.86, 29.66], [9.04, 3.42, 27.62], [2.87, 4.9, 27.7]], "largest_force_eV_per_A": 0.05}, "run_times": ["structure search with the learned potential PET-MAD and D3 (112 atoms): 136 s on 16 vCPUs (AMD EPYC).", "r²SCAN+rVV10 potentials and edges of a bulk crystal in our DFT code (8 atoms): 7 s on 16 vCPUs (Intel Xeon).", "HSE06 band edges of a bulk crystal in our DFT code (8 atoms): 58 s on 16 vCPUs (AMD EPYC).", "r²SCAN+rVV10 relaxation of a slab in our DFT code, 2 runs (40 to 112 atoms): 141 to 1,206 s each on 16 vCPUs (AMD EPYC).", "r²SCAN+rVV10 single point of a slab in our DFT code, 2 runs (40 to 112 atoms): 117 to 2,673 s each on 16 vCPUs (AMD EPYC).", "r²SCAN+rVV10 relaxation of a slab in our DFT code (72 atoms): 40 s on 16 vCPUs (AMD EPYC).", "r²SCAN+rVV10 single point of a slab in our DFT code (72 atoms): 105 s on 16 vCPUs (AMD EPYC)."]}